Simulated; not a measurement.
{"material": "F-43m SiGe(110) on Fm-3m CaF₂(110)", "family": "junctions of semiconductors and insulators", "design": {"substrate": "CaF2", "film": "SiGe", "fit": 1}, "method": "One abrupt interface between two stoichiometric slabs in vacuum, at 0 K, with the film strained to the substrate. Indices are on the axes of each space group's standard setting. Each crystal was relaxed beforehand in r²SCAN+rVV10 in VASP. The learned potential PET-MAD ranked its faces and endings, and with D3 chose the arrangement, and but for magnetic metals and some other magnets set the film's thinning and inner displacements and each slab's far face, which DFT holds as they are. r²SCAN+rVV10 in our DFT code (PAW, 480 eV, dipole correction) relaxed up to 6 Å on each side of the interface, and the same atoms of each slab alone, for up to three pairs of endings. The values are those of the pair with the highest work of separation less the cost of its two cuts, which is the potential's less what the bare slabs gain in DFT. Band edges are those of the unstrained bulk crystals in HSE06, plus any spin–orbit shift from r²SCAN in VASP, lined up by the atoms' potentials in each slab's middle, and followed to the interface along any field there.", "check_against_measurements": {"summary": "The valence offsets were compared with published measurements on 103 pairs, whatever face was measured, and the conduction offsets on 40, many of them derived from measured gaps. They were 0.91 and 0.93 eV off (root mean square). Half of the valence offsets were within 0.38 eV, but 19 missed by over 1 eV, and the worst by 3.9 eV. Sorted afterwards, those with a face that is said to be made neutral by a partly filled plane, or with a warning of a field, did no better than predicting no change, and those with a gap of over 6 eV were about 1.2 eV off. The work and the dipole are unchecked. About a fifth of the library was added after this comparison: most of its magnets, ordered alloys and semimetals, every crystal of over 24 atoms, and those with Pr, Nd or a noble gas.", "properties": {"valence offset": {"bar": "missed, with a mean error in a change of 0.92 eV, against a bar of 0.35 and 1.76 for predicting no change", "least_change_taken_as_resolved": "0.95 eV"}, "conduction offset": {"bar": "missed, with a mean error in a change of 0.70 eV, against a bar of 0.35 and 1.42 for predicting no change", "least_change_taken_as_resolved": "0.95 eV"}}}, "known_limit": "Our DFT code often warns that a k-mesh, which is shifted off Γ, lacks the crystal's symmetry. For 107 bulk crystals with that warning, the HSE06 gaps were within 0.1 eV of VASP's. Its effect on the slabs is untested. A slab of diamond, Si, Ge or a Si–Ge alloy has its far face, away from the interface, capped with hydrogen, which the counts of atoms include.", "warnings": ["Nothing tests whether the two crystals would react, or whether this interface could be grown. Other faces, endings or oxygen contents can give very different values."], "caution": "Some of these results are doubtful; see the notes after them.", "substrate": {"formula": "CaF2", "space_group": "Fm-3m", "lattice_lengths_A": [5.427, 5.427, 5.427], "face": "(110)", "cells_in_the_ending": 1, "outer_planes_before_relaxing": "CaF₂, CaF₂ at 1.9 Å", "hse06_gap_eV": 9.49, "r2scan_rvv10_gap_without_spin_orbit_coupling_eV": 7.94, "spin_orbit_coupling_included": false, "bare_ionisation_energy_eV": 8.77, "bare_electron_affinity_eV": -0.72}, "film": {"formula": "SiGe", "space_group": "F-43m", "lattice_lengths_A": [5.53, 5.53, 5.53], "face": "(110)", "cells_in_the_ending": 1, "outer_planes_before_relaxing": "SiGe, SiGe at 2.0 Å", "note": "The lattice lengths are the unstrained crystal's, and the bare levels the strained film's.", "hse06_gap_eV": 1.01, "r2scan_rvv10_gap_without_spin_orbit_coupling_eV": 0.72, "spin_orbit_coupling_included": true, "bare_ionisation_energy_eV": 5.09, "bare_electron_affinity_eV": 4.08}, "fit": "1 cell of SiGe(110) on 1 of CaF₂(110), with [1-10] along [1-10], in 20.8 Å² and 56 atoms; the film is strained by −1.9% and −1.9% in the plane and +1.3% along its normal", "values": {"valence_offset_eV": 7.42, "conduction_offset_eV": -1.06, "work_of_separation_J_per_m2": 0.82, "shortest_distance_across_A": 1.79, "interface_dipole_eV": 3.73, "alignment": "straddling (type I), with the lower conduction edge in SiGe and the higher valence edge in SiGe"}, "standard_errors": {}, "definitions": {"valence_offset_eV": "The film's valence edge less the substrate's.", "conduction_offset_eV": "The film's conduction edge less the substrate's.", "work_of_separation_J_per_m2": "The energy to part the interface into two relaxed slabs, with the film still strained.", "shortest_distance_across_A": "The shortest distance between an atom of the substrate and one of the film.", "interface_dipole_eV": "How far joining raises the film's levels against the substrate's, from where a common vacuum level puts them."}, "search": ["the learned potential PET-MAD, with D3's dispersion, relaxed 32 placings, and has a work of separation of 1.11 J/m² for this one", "CaF₂ ends, before relaxing and in one cell of its face, in CaF₂, CaF₂ at 1.9 Å", "SiGe ends, before relaxing and in one cell of its face, in SiGe, SiGe at 2.0 Å"], "other_endings": [], "bonding": "shortest distance across 1.79 Å (Si–F, the film's atom first); contacts within 1.17 times their covalent radii and 0.7 Å of both atoms' shortest: Si–F 4.8 per nm² at 1.79 Å, Ge–Ca 4.8 per nm² at 2.97 Å", "structure": {"cell_A": [[3.837, 0.0, 0.0], [0.0, 5.427, 0.0], [0.0, 0.0, 56.0]], "symbols": "Ca F F Ca F F Ca F F Ca F F Ca F F Ca F F Ca F F Ca F F Ca F F Ca F F Ge Si Ge Si Ge Si Ge Si Ge Si Ge Si Ge Si Ge Si Ge Si Ge Si Ge Si Ge Si H H", "substrate_atoms": 30, "positions_from_the_learned_potential_A": [[1.92, 2.71, 6.73], [0.0, 4.0, 6.55], [0.0, 1.43, 6.54], [0.0, 5.43, 8.4], [1.92, 1.35, 8.5], [1.92, 4.08, 8.5], [1.92, 2.71, 10.42], [0.0, 4.07, 10.39], [0.0, 1.35, 10.38], [0.0, 0.0, 12.31], [1.92, 1.36, 12.31], [1.92, 4.07, 12.31], [1.92, 2.71, 14.23], [0.0, 4.07, 14.23], [0.0, 1.36, 14.23], [0.0, 0.0, 16.15], [1.92, 1.36, 16.15], [1.92, 4.07, 16.15], [1.92, 2.71, 18.07], [0.0, 4.07, 18.07], [0.0, 1.36, 18.07], [3.84, 0.01, 19.92], [1.92, 1.34, 19.98], [1.92, 4.07, 20.15], [1.92, 2.59, 21.9], [3.84, 3.92, 22.43], [0.0, 1.26, 21.85], [0.0, 0.17, 24.01], [1.92, 1.21, 23.65], [1.92, 4.42, 25.15], [1.92, 5.0, 48.24], [0.0, 0.94, 48.25], [0.0, 2.27, 46.28], [1.92, 3.65, 46.28], [1.92, 4.98, 44.3], [0.0, 0.94, 44.3], [3.84, 2.27, 42.33], [1.92, 3.65, 42.33], [1.92, 4.98, 40.35], [3.84, 0.94, 40.35], [3.84, 2.27, 38.37], [1.92, 3.65, 38.37], [1.92, 4.98, 36.39], [3.84, 0.94, 36.39], [3.84, 2.27, 34.41], [1.92, 3.65, 34.41], [1.92, 4.98, 32.42], [3.84, 0.94, 32.43], [0.0, 2.26, 30.44], [1.92, 3.65, 30.44], [1.92, 4.99, 28.47], [3.84, 0.97, 28.43], [0.0, 2.09, 26.34], [1.92, 3.45, 26.62], [1.92, 4.07, 49.46], [0.0, 1.85, 49.43]], "relaxed_positions_A": [[1.92, 2.71, 6.73], [0.0, 4.0, 6.55], [0.0, 1.43, 6.54], [0.0, 5.43, 8.4], [1.92, 1.35, 8.5], [1.92, 4.08, 8.5], [1.92, 2.71, 10.42], [0.0, 4.07, 10.39], [0.0, 1.35, 10.38], [0.0, 0.0, 12.31], [1.92, 1.36, 12.31], [1.92, 4.07, 12.31], [1.92, 2.71, 14.23], [0.0, 4.07, 14.23], [0.0, 1.36, 14.23], [0.0, 0.0, 16.15], [1.92, 1.36, 16.15], [1.92, 4.07, 16.15], [1.92, 2.71, 18.07], [0.0, 4.07, 18.07], [0.0, 1.36, 18.07], [3.84, 0.0, 20.0], [1.92, 1.33, 19.93], [1.92, 4.06, 20.04], [1.92, 2.66, 21.86], [3.84, 4.1, 22.16], [-0.0, 1.46, 21.73], [-0.0, 0.16, 23.95], [1.92, 1.06, 23.39], [1.92, 4.43, 24.93], [1.92, 5.07, 48.03], [0.0, 1.01, 48.04], [0.0, 2.33, 46.07], [1.92, 3.72, 46.08], [1.92, 5.05, 44.1], [-0.0, 1.0, 44.1], [3.84, 2.34, 42.12], [1.92, 3.72, 42.12], [1.92, 5.05, 40.14], [3.84, 1.0, 40.14], [3.84, 2.34, 38.16], [1.92, 3.72, 38.16], [1.92, 5.05, 36.18], [3.84, 1.0, 36.18], [3.84, 2.34, 34.2], [1.92, 3.72, 34.2], [1.92, 5.05, 32.22], [3.84, 1.0, 32.22], [-0.0, 2.33, 30.24], [1.92, 3.71, 30.24], [1.92, 5.06, 28.26], [3.83, 1.01, 28.24], [-0.0, 2.16, 26.14], [1.92, 3.5, 26.46], [1.92, 4.14, 49.25], [0.0, 1.92, 49.23]], "largest_force_eV_per_A": 0.064}, "notes_on_the_results": {"warnings": ["Alone, the slab of SiGe has states deep in its gap, as a face that isn't fully reconstructed does. Its bare levels, the dipole and the work may therefore be far from a real surface's."]}, "run_times": ["structure search with the learned potential PET-MAD and D3 (56 atoms): 113 s on 16 vCPUs (Intel Xeon).", "r²SCAN+rVV10 potentials and edges of a bulk crystal in our DFT code, 2 runs (2 to 3 atoms): 3 to 9 s each on 16 vCPUs (AMD EPYC, Intel Xeon).", "HSE06 band edges of a bulk crystal in our DFT code, 2 runs (2 to 3 atoms): 4 to 5 s each on 16 vCPUs (AMD EPYC, Intel Xeon).", "r²SCAN+rVV10 relaxation of a slab in our DFT code (56 atoms): 477 s on 16 vCPUs (Intel Xeon).", "r²SCAN+rVV10 single point of a slab in our DFT code, 3 runs (26 to 56 atoms): 11 to 39 s each on 16 vCPUs (AMD EPYC).", "r²SCAN+rVV10 relaxation of a slab in our DFT code, 2 runs (26 to 30 atoms): 21 to 34 s each on 16 vCPUs (AMD EPYC, Intel Xeon)."]}